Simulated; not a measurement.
{"material": "Pbcm PbO(100) on F-43m AlP(110)", "family": "junctions of semiconductors and insulators", "design": {"substrate": "AlP", "film": "PbO", "fit": 1}, "method": "One abrupt interface between two stoichiometric slabs in vacuum, at 0 K, with the film strained to the substrate. Indices are on the axes of each space group's standard setting. Each crystal was relaxed beforehand in r²SCAN+rVV10 in VASP. The learned potential PET-MAD ranked its faces and endings, and with D3 chose the arrangement, and but for magnetic metals and some other magnets set the film's thinning and inner displacements and each slab's far face, which DFT holds as they are. r²SCAN+rVV10 in our DFT code (PAW, 480 eV, dipole correction) relaxed up to 6 Å on each side of the interface, and the same atoms of each slab alone, for up to three pairs of endings. The values are those of the pair with the highest work of separation less the cost of its two cuts, which is the potential's less what the bare slabs gain in DFT. Band edges are those of the unstrained bulk crystals in HSE06, plus any spin–orbit shift from r²SCAN in VASP, lined up by the atoms' potentials in each slab's middle, and followed to the interface along any field there.", "check_against_measurements": {"summary": "The valence offsets were compared with published measurements on 103 pairs, whatever face was measured, and the conduction offsets on 40, many of them derived from measured gaps. They were 0.91 and 0.93 eV off (root mean square). Half of the valence offsets were within 0.38 eV, but 19 missed by over 1 eV, and the worst by 3.9 eV. Sorted afterwards, those with a face that is said to be made neutral by a partly filled plane, or with a warning of a field, did no better than predicting no change, and those with a gap of over 6 eV were about 1.2 eV off. The work and the dipole are unchecked. About a fifth of the library was added after this comparison: most of its magnets, ordered alloys and semimetals, every crystal of over 24 atoms, and those with Pr, Nd or a noble gas.", "properties": {"valence offset": {"bar": "missed, with a mean error in a change of 0.92 eV, against a bar of 0.35 and 1.76 for predicting no change", "least_change_taken_as_resolved": "0.95 eV"}, "conduction offset": {"bar": "missed, with a mean error in a change of 0.70 eV, against a bar of 0.35 and 1.42 for predicting no change", "least_change_taken_as_resolved": "0.95 eV"}}}, "known_limit": "Our DFT code often warns that a k-mesh, which is shifted off Γ, lacks the crystal's symmetry. For 107 bulk crystals with that warning, the HSE06 gaps were within 0.1 eV of VASP's. Its effect on the slabs is untested.", "warnings": ["Nothing tests how far the two crystals would react in time, or whether this interface could be grown. Other faces, endings or oxygen contents can give very different values."], "substrate": {"formula": "AlP", "space_group": "F-43m", "lattice_lengths_A": [5.464, 5.464, 5.464], "face": "(110)", "cells_in_the_ending": 1, "outer_planes_before_relaxing": "AlP, AlP at 1.9 Å", "on_the_relaxed_bare_face": "each element's outermost atom lies at a depth of 0.0 Å for P and 0.6 Å for Al", "hse06_gap_eV": 2.27, "r2scan_rvv10_gap_without_spin_orbit_coupling_eV": 1.86, "spin_orbit_coupling_included": false, "bare_ionisation_energy_eV": 6.29, "bare_electron_affinity_eV": 4.03}, "film": {"formula": "PbO", "space_group": "Pbcm", "lattice_lengths_A": [5.915, 5.502, 4.724], "face": "(100)", "cells_in_the_ending": 1, "outer_planes_before_relaxing": "Pb₂, O₂ at 0.6 Å, O₂ at 2.2 Å, Pb₂ at 2.7 Å", "on_the_relaxed_bare_face": "each element's outermost atom lies at a depth of 0.0 Å for Pb and 0.6 Å for O", "note": "The lattice lengths are the unstrained crystal's, and the bare levels the strained film's.", "hse06_gap_eV": 2.9, "r2scan_rvv10_gap_without_spin_orbit_coupling_eV": 2.45, "spin_orbit_coupling_included": true, "bare_ionisation_energy_eV": 5.47, "bare_electron_affinity_eV": 2.57}, "fit": "4 cells of PbO(100) on 5 of AlP(110), with [010] along [001], in 105.5 Å² and 228 atoms; the film is strained by +2.2% and −0.7% in the plane and +0.0% along its normal", "values": {"valence_offset_eV": 0.53, "conduction_offset_eV": 1.17, "work_of_separation_J_per_m2": 0.29, "shortest_distance_across_A": 3.44, "interface_dipole_eV": -0.29, "alignment": "staggered (type II), with the lower conduction edge in AlP and the higher valence edge in PbO"}, "standard_errors": {}, "definitions": {"valence_offset_eV": "The film's valence edge less the substrate's.", "conduction_offset_eV": "The film's conduction edge less the substrate's.", "work_of_separation_J_per_m2": "The energy to part the interface into two relaxed slabs, with the film still strained.", "shortest_distance_across_A": "The shortest distance between an atom of the substrate and one of the film.", "interface_dipole_eV": "How far joining raises the film's levels against the substrate's, from where a common vacuum level puts them."}, "search": ["the learned potential PET-MAD, with D3's dispersion, relaxed 32 placings, and has a work of separation of 0.32 J/m² for this one", "AlP ends, before relaxing and in one cell of its face, in AlP, AlP at 1.9 Å", "PbO ends, before relaxing and in one cell of its face, in Pb₂, O₂ at 0.6 Å, O₂ at 2.2 Å, Pb₂ at 2.7 Å"], "other_endings": [], "bonding": "shortest distance across 3.44 Å (Pb–P, the film's atom first); contacts within 1.17 times their covalent radii and 0.7 Å of both atoms' shortest: none", "structure": {"cell_A": [[0.0, 5.464, 0.0], [-19.317, 0.0, 0.0], [0.0, 0.0, 56.0]], "symbols": "Al P Al P Al P Al P Al P Al P Al P Al P Al P Al P Al P Al P Al P Al P Al P Al P Al P Al P Al P Al P Al P Al P Al P Al P Al P Al P Al P Al P Al P Al P Al P Al P Al P Al P Al P Al P Al P Al P Al P Al P Al P Al P Al P Al P Al P Al P Al P Al P Al P Al P Pb Pb O O O O Pb Pb Pb Pb O O O O Pb Pb Pb Pb O O O O Pb Pb Pb Pb O O O O Pb Pb Pb Pb O O O O Pb Pb Pb Pb O O O O Pb Pb Pb Pb O O O O Pb Pb Pb Pb O O O O Pb Pb Pb Pb O O O O Pb Pb Pb Pb O O O O Pb Pb Pb Pb O O O O Pb Pb Pb Pb O O O O Pb Pb Pb Pb O O O O Pb Pb Pb Pb O O O O Pb Pb Pb Pb O O O O Pb Pb Pb Pb O O O O Pb Pb", "substrate_atoms": 100, "positions_from_the_learned_potential_A": [[-13.53, 2.33, 7.94], [-15.46, 1.22, 7.33], [-15.45, 0.0, 9.36], [-13.52, 4.1, 9.45], [-13.52, 2.72, 11.39], [-15.45, 1.34, 11.35], [-15.45, 0.0, 13.3], [-13.52, 4.1, 13.3], [-13.52, 2.73, 15.23], [-15.45, 1.37, 15.23], [-15.45, 0.0, 17.16], [-13.52, 4.1, 17.16], [-13.52, 2.73, 19.09], [-15.45, 1.37, 19.09], [-15.45, 5.45, 20.99], [-13.52, 4.08, 21.05], [-13.52, 2.75, 23.02], [-15.45, 1.38, 22.94], [-15.48, 5.08, 24.44], [-13.54, 3.99, 25.04], [-9.66, 2.33, 7.94], [-11.6, 1.22, 7.33], [-11.59, 0.0, 9.36], [-9.66, 4.1, 9.45], [-9.66, 2.72, 11.39], [-11.59, 1.34, 11.35], [-11.59, 0.0, 13.3], [-9.66, 4.1, 13.3], [-9.66, 2.73, 15.23], [-11.59, 1.37, 15.23], [-11.59, 0.0, 17.16], [-9.66, 4.1, 17.16], [-9.66, 2.73, 19.09], [-11.59, 1.37, 19.09], [-11.59, 5.46, 21.0], [-9.66, 4.08, 21.05], [-9.66, 2.75, 23.03], [-11.59, 1.39, 22.95], [-11.6, 5.11, 24.49], [-9.65, 4.0, 25.04], [-5.8, 2.33, 7.94], [-7.73, 1.22, 7.33], [-7.73, 0.0, 9.36], [-5.8, 4.1, 9.45], [-5.79, 2.72, 11.39], [-7.73, 1.34, 11.35], [-7.73, 0.0, 13.3], [-5.8, 4.1, 13.3], [-5.8, 2.73, 15.23], [-7.73, 1.37, 15.23], [-7.73, 0.0, 17.16], [-5.8, 4.1, 17.16], [-5.8, 2.73, 19.09], [-7.73, 1.37, 19.09], [-7.73, 5.45, 20.99], [-5.8, 4.08, 21.04], [-5.79, 2.73, 23.0], [-7.73, 1.38, 22.94], [-7.71, 5.09, 24.45], [-5.79, 3.95, 25.02], [-1.94, 2.33, 7.94], [-3.87, 1.22, 7.33], [-3.86, 0.0, 9.36], [-1.93, 4.1, 9.45], [-1.93, 2.72, 11.39], [-3.86, 1.34, 11.35], [-3.86, 0.0, 13.3], [-1.93, 4.1, 13.3], [-1.93, 2.73, 15.23], [-3.86, 1.37, 15.23], [-3.86, 0.0, 17.16], [-1.93, 4.1, 17.16], [-1.93, 2.73, 19.09], [-3.86, 1.37, 19.09], [-3.86, 5.44, 20.98], [-1.93, 4.07, 21.04], [-1.94, 2.71, 23.0], [-3.87, 1.36, 22.93], [-3.86, 5.05, 24.42], [-1.94, 3.93, 25.03], [-17.39, 2.33, 7.94], [-0.0, 1.22, 7.33], [-0.0, 0.0, 9.36], [-17.39, 4.1, 9.45], [-17.38, 2.72, 11.39], [-19.32, 1.34, 11.35], [0.0, 0.0, 13.3], [-17.39, 4.1, 13.3], [-17.39, 2.73, 15.23], [0.0, 1.37, 15.23], [0.0, 0.0, 17.16], [-17.39, 4.1, 17.16], [-17.39, 2.73, 19.09], [0.0, 1.37, 19.09], [-0.0, 5.44, 20.98], [-17.38, 4.08, 21.04], [-17.39, 2.72, 23.0], [-0.0, 1.36, 22.93], [-0.02, 5.05, 24.41], [-17.4, 3.95, 25.02], [-18.92, 5.37, 48.66], [-16.51, 2.5, 48.67], [-18.93, 2.09, 48.12], [-16.51, 0.31, 48.12], [-16.52, 3.05, 46.51], [-18.93, 4.82, 46.51], [-16.5, 5.23, 45.96], [-18.91, 2.64, 45.97], [-18.93, 5.38, 42.75], [-16.52, 2.52, 42.75], [-18.93, 2.1, 42.19], [-16.52, 0.33, 42.2], [-16.52, 3.06, 40.59], [-18.93, 4.84, 40.59], [-16.52, 5.25, 40.04], [-18.93, 2.65, 40.04], [-18.93, 5.38, 36.84], [-16.52, 2.52, 36.84], [-18.93, 2.1, 36.28], [-16.52, 0.33, 36.28], [-16.52, 3.06, 34.68], [-18.93, 4.84, 34.67], [-16.52, 5.25, 34.12], [-18.93, 2.65, 34.12], [-18.97, 5.34, 30.88], [-16.56, 2.48, 30.89], [-18.81, 2.05, 30.34], [-16.39, 0.3, 30.35], [-16.4, 3.04, 28.75], [-18.8, 4.8, 28.73], [-16.54, 5.22, 28.19], [-18.99, 2.61, 28.16], [-4.43, 5.37, 48.66], [-2.02, 2.5, 48.67], [-4.44, 2.09, 48.12], [-2.02, 0.31, 48.12], [-2.03, 3.05, 46.51], [-4.44, 4.82, 46.51], [-2.01, 5.23, 45.96], [-4.43, 2.64, 45.97], [-4.44, 5.38, 42.75], [-2.03, 2.52, 42.75], [-4.44, 2.1, 42.19], [-2.03, 0.33, 42.2], [-2.03, 3.06, 40.59], [-4.44, 4.84, 40.59], [-2.03, 5.25, 40.04], [-4.44, 2.65, 40.04], [-4.44, 5.38, 36.84], [-2.03, 2.52, 36.84], [-4.44, 2.1, 36.28], [-2.03, 0.33, 36.28], [-2.03, 3.06, 34.68], [-4.44, 4.84, 34.67], [-2.03, 5.25, 34.12], [-4.44, 2.65, 34.12], [-4.5, 5.33, 30.87], [-2.09, 2.49, 30.91], [-4.33, 2.04, 30.34], [-1.91, 0.31, 30.38], [-1.91, 3.08, 28.78], [-4.34, 4.79, 28.72], [-2.08, 5.25, 28.22], [-4.48, 2.61, 28.15], [-9.26, 5.37, 48.66], [-6.85, 2.5, 48.67], [-9.27, 2.09, 48.12], [-6.85, 0.31, 48.12], [-6.86, 3.05, 46.51], [-9.27, 4.82, 46.51], [-6.84, 5.23, 45.96], [-9.25, 2.64, 45.97], [-9.27, 5.38, 42.75], [-6.86, 2.52, 42.75], [-9.27, 2.1, 42.19], [-6.86, 0.33, 42.2], [-6.86, 3.06, 40.59], [-9.27, 4.84, 40.59], [-6.86, 5.25, 40.04], [-9.27, 2.65, 40.04], [-9.27, 5.38, 36.84], [-6.86, 2.52, 36.84], [-9.27, 2.1, 36.28], [-6.86, 0.33, 36.28], [-6.86, 3.06, 34.68], [-9.27, 4.84, 34.67], [-6.86, 5.25, 34.12], [-9.27, 2.65, 34.12], [-9.33, 5.3, 30.89], [-6.91, 2.48, 30.88], [-9.16, 2.01, 30.37], [-6.76, 0.3, 30.33], [-6.73, 3.04, 28.74], [-9.17, 4.73, 28.74], [-6.94, 5.2, 28.18], [-9.31, 2.54, 28.17], [-14.09, 5.37, 48.66], [-11.68, 2.5, 48.67], [-14.1, 2.09, 48.12], [-11.68, 0.31, 48.12], [-11.69, 3.05, 46.51], [-14.1, 4.82, 46.51], [-11.67, 5.23, 45.96], [-14.08, 2.64, 45.97], [-14.1, 5.38, 42.75], [-11.69, 2.52, 42.75], [-14.1, 2.1, 42.19], [-11.69, 0.33, 42.2], [-11.69, 3.06, 40.59], [-14.1, 4.84, 40.59], [-11.69, 5.25, 40.04], [-14.1, 2.65, 40.04], [-14.1, 5.38, 36.84], [-11.69, 2.52, 36.84], [-14.1, 2.1, 36.28], [-11.69, 0.33, 36.28], [-11.69, 3.06, 34.68], [-14.1, 4.84, 34.67], [-11.69, 5.25, 34.12], [-14.1, 2.65, 34.12], [-14.14, 5.31, 30.89], [-11.73, 2.46, 30.87], [-13.98, 2.02, 30.37], [-11.57, 0.28, 30.31], [-11.57, 3.0, 28.71], [-13.96, 4.74, 28.75], [-11.73, 5.17, 28.16], [-14.16, 2.55, 28.18]], "relaxed_positions_A": [[-13.53, 2.33, 7.94], [-15.46, 1.22, 7.33], [-15.45, 0.0, 9.36], [-13.52, 4.1, 9.45], [-13.52, 2.72, 11.39], [-15.45, 1.34, 11.35], [-15.45, 0.0, 13.3], [-13.52, 4.1, 13.3], [-13.52, 2.73, 15.23], [-15.45, 1.37, 15.23], [-15.45, 0.0, 17.16], [-13.52, 4.1, 17.16], [-13.52, 2.73, 19.09], [-15.45, 1.37, 19.09], [-15.45, 5.46, 21.02], [-13.52, 4.08, 21.05], [-13.52, 2.77, 23.05], [-15.45, 1.38, 22.96], [-15.48, 5.12, 24.52], [-13.54, 4.0, 25.06], [-9.66, 2.33, 7.94], [-11.6, 1.22, 7.33], [-11.59, 0.0, 9.36], [-9.66, 4.1, 9.45], [-9.66, 2.72, 11.39], [-11.59, 1.34, 11.35], [-11.59, 0.0, 13.3], [-9.66, 4.1, 13.3], [-9.66, 2.73, 15.23], [-11.59, 1.37, 15.23], [-11.59, 0.0, 17.16], [-9.66, 4.1, 17.16], [-9.66, 2.73, 19.09], [-11.59, 1.37, 19.09], [-11.59, 5.47, 21.04], [-9.66, 4.08, 21.05], [-9.66, 2.78, 23.05], [-11.59, 1.4, 22.99], [-11.6, 5.18, 24.61], [-9.65, 4.01, 25.06], [-5.8, 2.33, 7.94], [-7.73, 1.22, 7.33], [-7.73, 0.0, 9.36], [-5.8, 4.1, 9.45], [-5.79, 2.72, 11.39], [-7.73, 1.34, 11.35], [-7.73, 0.0, 13.3], [-5.8, 4.1, 13.3], [-5.8, 2.73, 15.23], [-7.73, 1.37, 15.23], [-7.73, 0.0, 17.16], [-5.8, 4.1, 17.16], [-5.8, 2.73, 19.09], [-7.73, 1.37, 19.09], [-7.73, 5.46, 21.02], [-5.8, 4.08, 21.04], [-5.79, 2.74, 23.02], [-7.73, 1.39, 22.96], [-7.7, 5.13, 24.53], [-5.78, 3.95, 25.04], [-1.94, 2.33, 7.94], [-3.87, 1.22, 7.33], [-3.86, 0.0, 9.36], [-1.93, 4.1, 9.45], [-1.93, 2.72, 11.39], [-3.86, 1.34, 11.35], [-3.86, 0.0, 13.3], [-1.93, 4.1, 13.3], [-1.93, 2.73, 15.23], [-3.86, 1.37, 15.23], [-3.86, 0.0, 17.16], [-1.93, 4.1, 17.16], [-1.93, 2.73, 19.09], [-3.86, 1.37, 19.09], [-3.86, 5.44, 21.0], [-1.93, 4.07, 21.04], [-1.93, 2.72, 23.01], [-3.86, 1.36, 22.94], [-3.85, 5.07, 24.47], [-1.93, 3.91, 25.04], [-17.39, 2.33, 7.94], [-0.0, 1.22, 7.33], [-0.0, 0.0, 9.36], [-17.39, 4.1, 9.45], [-17.38, 2.72, 11.39], [-19.32, 1.34, 11.35], [0.0, 0.0, 13.3], [-17.39, 4.1, 13.3], [-17.39, 2.73, 15.23], [0.0, 1.37, 15.23], [0.0, 0.0, 17.16], [-17.39, 4.1, 17.16], [-17.39, 2.73, 19.09], [0.0, 1.37, 19.09], [0.0, 5.44, 21.0], [-17.38, 4.08, 21.04], [-17.4, 2.73, 23.01], [-0.0, 1.35, 22.94], [-0.01, 5.07, 24.48], [-17.4, 3.94, 25.04], [-18.99, 5.33, 48.59], [-16.57, 2.47, 48.59], [-18.99, 2.06, 48.05], [-16.57, 0.28, 48.05], [-16.58, 3.01, 46.44], [-18.99, 4.79, 46.44], [-16.56, 5.2, 45.89], [-18.98, 2.6, 45.89], [-19.0, 5.34, 42.67], [-16.58, 2.48, 42.67], [-19.0, 2.07, 42.12], [-16.58, 0.29, 42.12], [-16.58, 3.03, 40.51], [-19.0, 4.8, 40.51], [-16.58, 5.21, 39.96], [-19.0, 2.61, 39.96], [-19.0, 5.34, 36.76], [-16.58, 2.48, 36.76], [-19.0, 2.07, 36.21], [-16.58, 0.29, 36.21], [-16.58, 3.03, 34.6], [-19.0, 4.8, 34.6], [-16.58, 5.21, 34.05], [-19.0, 2.61, 34.05], [-18.97, 5.34, 30.86], [-16.57, 2.48, 30.88], [-18.8, 2.05, 30.31], [-16.38, 0.3, 30.32], [-16.4, 3.05, 28.73], [-18.79, 4.8, 28.69], [-16.54, 5.21, 28.17], [-19.0, 2.61, 28.15], [-4.5, 5.33, 48.59], [-2.08, 2.47, 48.59], [-4.5, 2.06, 48.05], [-2.09, 0.28, 48.05], [-2.09, 3.01, 46.44], [-4.5, 4.79, 46.44], [-2.08, 5.2, 45.89], [-4.49, 2.6, 45.89], [-4.51, 5.34, 42.67], [-2.09, 2.48, 42.67], [-4.51, 2.07, 42.12], [-2.09, 0.29, 42.12], [-2.09, 3.03, 40.51], [-4.51, 4.8, 40.51], [-2.09, 5.21, 39.96], [-4.51, 2.61, 39.96], [-4.51, 5.34, 36.76], [-2.09, 2.48, 36.76], [-4.51, 2.07, 36.21], [-2.09, 0.29, 36.21], [-2.09, 3.03, 34.6], [-4.51, 4.8, 34.6], [-2.09, 5.21, 34.05], [-4.51, 2.61, 34.05], [-4.51, 5.33, 30.85], [-2.09, 2.49, 30.9], [-4.33, 2.04, 30.31], [-1.91, 0.32, 30.36], [-1.91, 3.08, 28.77], [-4.35, 4.79, 28.69], [-2.08, 5.26, 28.21], [-4.48, 2.6, 28.15], [-9.33, 5.33, 48.59], [-6.91, 2.47, 48.59], [-9.33, 2.06, 48.05], [-6.91, 0.28, 48.05], [-6.92, 3.01, 46.44], [-9.33, 4.79, 46.44], [-6.9, 5.2, 45.89], [-9.32, 2.6, 45.89], [-9.34, 5.34, 42.67], [-6.92, 2.48, 42.67], [-9.34, 2.07, 42.12], [-6.92, 0.29, 42.12], [-6.92, 3.03, 40.51], [-9.34, 4.8, 40.51], [-6.92, 5.21, 39.96], [-9.34, 2.61, 39.96], [-9.34, 5.34, 36.76], [-6.92, 2.48, 36.76], [-9.34, 2.07, 36.21], [-6.92, 0.29, 36.21], [-6.92, 3.03, 34.6], [-9.34, 4.8, 34.6], [-6.92, 5.21, 34.05], [-9.34, 2.61, 34.05], [-9.33, 5.31, 30.87], [-6.91, 2.48, 30.87], [-9.15, 2.02, 30.34], [-6.75, 0.3, 30.3], [-6.73, 3.04, 28.72], [-9.18, 4.73, 28.72], [-6.94, 5.2, 28.16], [-9.31, 2.54, 28.16], [-14.16, 5.33, 48.59], [-11.74, 2.47, 48.59], [-14.16, 2.06, 48.05], [-11.74, 0.28, 48.05], [-11.75, 3.01, 46.44], [-14.16, 4.79, 46.44], [-11.73, 5.2, 45.89], [-14.15, 2.6, 45.89], [-14.17, 5.34, 42.67], [-11.75, 2.48, 42.67], [-14.17, 2.07, 42.12], [-11.75, 0.29, 42.12], [-11.75, 3.03, 40.51], [-14.17, 4.8, 40.51], [-11.75, 5.21, 39.96], [-14.17, 2.61, 39.96], [-14.17, 5.34, 36.76], [-11.75, 2.48, 36.76], [-14.17, 2.07, 36.21], [-11.75, 0.29, 36.21], [-11.75, 3.03, 34.6], [-14.17, 4.8, 34.6], [-11.75, 5.21, 34.05], [-14.17, 2.61, 34.05], [-14.13, 5.31, 30.87], [-11.73, 2.47, 30.85], [-13.97, 2.02, 30.34], [-11.56, 0.29, 30.26], [-11.57, 3.01, 28.68], [-13.95, 4.74, 28.71], [-11.73, 5.16, 28.13], [-14.16, 2.55, 28.16]], "largest_force_eV_per_A": 0.013}, "run_times": ["structure search with the learned potential PET-MAD and D3 (228 atoms): 370 s on 16 vCPUs (AMD EPYC).", "r²SCAN+rVV10 potentials and edges of a bulk crystal in our DFT code, 2 runs (2 to 8 atoms): 3 to 12 s each on 16 vCPUs (AMD EPYC).", "HSE06 band edges of a bulk crystal in our DFT code, 2 runs (2 to 8 atoms): 4 to 5 s each on 16 vCPUs (AMD EPYC).", "r²SCAN+rVV10 relaxation of a slab in our DFT code, 3 runs (100 to 228 atoms): 70 to 1,645 s each on 16 vCPUs (AMD EPYC, Intel Xeon).", "r²SCAN+rVV10 single point of a slab in our DFT code, 3 runs (100 to 228 atoms): 74 to 341 s each on 16 vCPUs (AMD EPYC, Intel Xeon)."]}